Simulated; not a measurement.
{"formula": "K2VSe2S", "space_group": "P-1", "property": "effective masses", "method": {"name": "r²SCAN+rVV10 without spin–orbit coupling or phonons, as the bare bands' conductivity masses, averaged over each edge's carriers at 300 K", "program": "The DFT code and BoltzTraP2 26.3.1"}, "notes": ["A carrier's mass is the harmonic mean over directions.", "The distance to the next band is the least at one k-point, among the states within 0.1 eV of the edge.", "Coordinates of k are in the reciprocal axes of the conventional cell."], "caution": "Some of these results are doubtful; see the notes after them.", "values": {"electron_mass_mₑ": 2.9, "electron_masses_by_direction_mₑ": {"at 19° from [10−1]": 1.6, "at 15° from b": 3.6, "at 25° from [1−11]": 10}, "electron_density_of_states_mass_mₑ": 3.0, "effective_density_of_conduction_states_at_300_K_per_cm3": 1.3e+20, "conduction_bottom_at": "Γ", "distance_to_the_next_conduction_band_eV": 0.37, "hole_mass_mₑ": 6.9, "hole_masses_by_direction_mₑ": {"at 4° from a": 3.1, "at 18° from [01−1]": 16, "at 11° from [1−1−1]": 22}, "hole_density_of_states_mass_mₑ": 8.6, "effective_density_of_valence_states_at_300_K_per_cm3": 6.3e+20, "valence_top_at": "zone-boundary point k = (0.5, 0.5, 0.5)", "distance_to_the_next_valence_band_eV": 0.84}, "structure": {"cell": {"a": 6.789, "b": 7.247, "c": 8.281, "alpha": 74.79, "beta": 69.12, "gamma": 67.54}, "sites": [["K", "2i", 0.0867, 0.1847, 0.1494], ["K", "2i", 0.344, 0.5656, 0.3118], ["V", "2i", 0.381, 0.0487, 0.664], ["Se", "2i", 0.1603, 0.3663, 0.724], ["Se", "2i", 0.3896, 0.8173, 0.909], ["S", "2i", 0.2774, 0.9447, 0.4862]], "relaxed_in": "r²SCAN+rVV10", "starting_structure": "a guess, made by putting other elements into another crystal's structure, and relaxing or resizing it with learned potentials"}, "ground_state": {"method": "r²SCAN+rVV10", "program": "dft", "energy_above_hull_meV_per_atom": 2, "magnetic_order": "none"}, "notes_on_the_results": {"notes": ["The gap of these bands, 0.88 eV, is well under HSE06's with spin–orbit coupling, 2.00, so their edges may be other states than the real ones, or have other shapes.", "The remaining notes are on the crystal's structure and ground state.", "At its size, the gap in r²SCAN+rVV10 is typically 20 to 40% too narrow, by our tests, and can be under half the real one."], "on_the_method": {"known_error": "We have no test on bands as narrow as its holes', whose masses depend strongly on the functional, and whose real carriers often hop as small polarons."}}, "run_times": {"this_property": ["r²SCAN+rVV10 single point with band energies, 6 runs (12 atoms, 80 k-points): from 12 s (bands at 1 k-point) to 38 s (bands at 305 k-points) on 16 vCPUs (Intel Xeon), summing to 2.4 min.", "BoltzTraP2, band interpolation and Boltzmann transport (12 atoms, 3 bands, 412 irreducible k-points): 5 s on 4 vCPUs (Intel Xeon).", "Together these used 38 vCPU-minutes."]}}